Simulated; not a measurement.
{"subject": "Segregation of Al to the Σ5 (310)[001] symmetric tilt boundary of Rh (fcc)", "series": ["Guests at the Σ5 (310)[001] symmetric tilt boundary of Rh (fcc), in which the guest changes", "Al at the grain boundaries of Rh (fcc), in which the boundary changes", "Al at the Σ5 (310)[001] symmetric tilt boundary of fcc metals, in which the host changes"], "method": "Plane-wave PAW r²SCAN, at a cutoff of 450 eV, with no spin–orbit coupling, zero-point energy or entropy. The periodic cell has 152 sites and one guest for every 0.91 nm² of the boundary, 9.7 Å from its images. Its size is fixed, and its second boundary, whose atoms are held, is 11.8 Å away. The learned potential PET-MAD proposed forms at the boundary from 21 starts. r²SCAN relaxed 6 of those forms, mostly the likeliest to be lowest. The perfect crystal, in a cell of 108 sites, was searched likewise. The starts had the guest both on sites and in holes, and an atom that it replaces goes to the perfect crystal. A guest beside a vacancy wasn't tried, and a large one may lie lower there. Relaxations ran to 0.015 eV/Å, looser than the program's default, on 4 k-points with a Gaussian smearing of 0.25 eV. Each energy is a single point on 28 k-points, at a smearing of 0.15 eV, with a search for lower electronic states, extrapolated to no smearing. In those the program solves a few k-points and interpolates to the rest, which isn't its default, and the search's trials take a coarser mesh. The other cells' meshes are about as dense. The other methods are such single points on r²SCAN's lowest structures, scaled to their own volume of Rh: PBEsol (360 eV, lengths × 0.9943) and RPBE (360 eV, lengths × 1.0142). Neighbours are an element's atoms up to 1.25 times as far as its nearest. A segregation energy is a form's energy less that of the guest's lowest form in the perfect crystal, so a negative one means that the boundary binds it. Whether the guest would dissolve or precipitate isn't tested.", "known_errors": "In our tests on 14 cases in metals, twice the area moved the lowest segregation energy by 0.04 eV on average (6% of the mean size, and at most 0.20 eV), and the change in the work of separation by 0.05 eV on average (5% of the mean size, and at most 0.39 eV). Harder searches on other potentials found a form over 0.05 eV lower, in the bulk or at the boundary, in none of 40 random cases, and on the faces in 1 of 40.", "lab_check": "This sort missed its lab check, of segregation energies in metals. Differences between guests' enthalpies in one metal were off by 0.43 eV, or 139% of their measured size. The median of three of our higher-energy boundaries stood for a polycrystal. Ours is the lowest site's energy at 0 K, while a measurement is made hot, and averages over many sites.", "clean_boundary": {"method": "r²SCAN", "crystal": "fcc", "sigma": 5, "disorientation_deg": 36.87, "energy_J_m2": 1.458, "excess_volume_A": 0.35, "work_of_separation_J_m2": 4.14, "roomiest_hole_radius_A": 2.08, "roomiest_hole_radius_in_the_bulk_A": 1.9, "repeat_in_coincidence_cells": 1, "found_by": "A search of 3,467 trials on interatomic potentials, ranked by the learned PET-MAD, varied the grains' slide, the boundary's number of atoms and its repeat, at the crystal's composition. r²SCAN relaxed the lowest candidates, and this is the lowest of those that ended soundly, or the simplest that ties with it."}, "in_the_perfect_crystal": [{"form": "in place of Rh", "r²SCAN": {"site_without_the_guest": {"neighbours": "12 Rh at a mean 2.69 Å", "Voronoi_volume_A3": 13.7}, "guest_to_neighbours_A": {"Rh": [2.68, 2.68, 2.68, 2.68, 2.68, 2.68, 2.68, 2.68, 2.68, 2.68, 2.68, 2.68]}, "guest_Voronoi_volume_A3": 13.6, "largest_move_of_the_host_A": 0.01, "guest_Bader_charge_e": 2.13}}], "at_the_boundary": [{"form": "in place of Rh, 1.8 Å from the plane", "such_places_per_nm2": 8.76, "r²SCAN": {"site_without_the_guest": {"neighbours": "10 Rh at a mean 2.64 Å", "Voronoi_volume_A3": 14.3}, "guest_to_neighbours_A": {"Rh": [2.42, 2.55, 2.56, 2.56, 2.58, 2.6, 2.68, 2.68, 2.74, 2.75]}, "guest_Voronoi_volume_A3": 13.9, "largest_move_of_the_host_A": 0.13, "guest_Bader_charge_e": 2.11, "segregation_energy_eV": -0.15}}, {"form": "in place of Rh, 3.5 Å from the plane (the tightest site)", "such_places_per_nm2": 8.76, "r²SCAN": {"site_without_the_guest": {"neighbours": "12 Rh at a mean 2.68 Å", "Voronoi_volume_A3": 13.7}, "guest_to_neighbours_A": {"Rh": [2.59, 2.59, 2.66, 2.66, 2.68, 2.68, 2.71, 2.71, 2.71, 2.72, 2.72, 2.74]}, "guest_Voronoi_volume_A3": 13.6, "largest_move_of_the_host_A": 0.03, "guest_Bader_charge_e": 2.14, "segregation_energy_eV": -0.07}}, {"form": "in place of Rh, 0.6 Å from the plane", "such_places_per_nm2": 8.76, "r²SCAN": {"site_without_the_guest": {"neighbours": "9 Rh at a mean 2.63 Å", "Voronoi_volume_A3": 14.4}, "guest_to_neighbours_A": {"Rh": [2.42, 2.54, 2.54, 2.59, 2.6, 2.66, 2.66, 2.69, 2.69]}, "guest_Voronoi_volume_A3": 13.9, "largest_move_of_the_host_A": 0.08, "guest_Bader_charge_e": 2.0, "segregation_energy_eV": -0.03}}, {"form": "in place of Rh, 2.3 Å from the plane", "such_places_per_nm2": 8.76, "r²SCAN": {"site_without_the_guest": {"neighbours": "11 Rh at a mean 2.67 Å", "Voronoi_volume_A3": 14.2}, "guest_to_neighbours_A": {"Rh": [2.55, 2.56, 2.66, 2.66, 2.67, 2.67, 2.7, 2.71, 2.73, 2.73, 2.73]}, "guest_Voronoi_volume_A3": 14.1, "largest_move_of_the_host_A": 0.03, "guest_Bader_charge_e": 2.1, "segregation_energy_eV": -0.01}}, {"form": "in place of Rh, 2.9 Å from the plane", "such_places_per_nm2": 8.76, "r²SCAN": {"site_without_the_guest": {"neighbours": "12 Rh at a mean 2.69 Å", "Voronoi_volume_A3": 13.8}, "guest_to_neighbours_A": {"Rh": [2.62, 2.64, 2.65, 2.67, 2.67, 2.67, 2.67, 2.67, 2.68, 2.68, 2.75, 2.75]}, "guest_Voronoi_volume_A3": 13.6, "largest_move_of_the_host_A": 0.03, "guest_Bader_charge_e": 2.11, "segregation_energy_eV": 0.01}}, {"form": "in place of Rh, 1.0 Å from the plane (the roomiest site)", "such_places_per_nm2": 8.76, "r²SCAN": {"site_without_the_guest": {"neighbours": "11 Rh at a mean 2.78 Å", "Voronoi_volume_A3": 16.0}, "guest_to_neighbours_A": {"Rh": [2.65, 2.65, 2.67, 2.67, 2.73, 2.75, 2.75, 2.77, 2.77, 2.77, 3.28]}, "guest_Voronoi_volume_A3": 15.8, "largest_move_of_the_host_A": 0.07, "guest_Bader_charge_e": 1.93, "segregation_energy_eV": 0.16}}], "lowest_form": {"segregation_energy_eV": {"r²SCAN": -0.15, "PBEsol": -0.21, "RPBE": -0.16}, "agreement": "The methods agree on the sign. In r²SCAN, PBEsol and RPBE the boundary binds the guest. They span 0.06 eV, or 29% of the largest."}, "cohesion": {"method": "The cell is parted at the weakest cut that was found for the clean boundary (others may be as weak) by 13 Å of vacuum, with a dipole correction, and relaxed. The change in the work of separation is the guest's energy on the faces less that in its lowest form at the boundary (Rice and Wang's measure), so a positive one strengthens it and a negative one embrittles it. This is ideal brittle parting, with no plasticity, and it matters only as far as the guest gathers there. r²SCAN relaxed 4 of the potential's forms on the faces.", "lab_check": "This sort passed its lab check, of the sign of a guest's effect on cohesion in metals. Most of those measurements are loose, and the size of the change is unchecked.", "with_the_guest_in_its_lowest_form_on_or_just_under_either_face": {"form": "in place of Rh, in the outermost plane of a face", "r²SCAN": {"site_without_the_guest": {"neighbours": "6 Rh at a mean 2.61 Å"}, "guest_to_neighbours_A": {"Rh": [2.51, 2.51, 2.51, 2.61, 2.62, 2.62]}, "largest_move_of_the_host_A": 0.05, "guest_Bader_charge_e": 1.59, "change_in_work_function_eV": -0.04, "segregation_energy_eV": -0.39}, "change_in_work_of_separation_eV_per_guest": {"r²SCAN": -0.24, "PBEsol": -0.33, "RPBE": -0.07}, "at_this_coverage": {"r²SCAN": {"J_m2": -0.04, "percent_of_the_clean_work": -1.0}}, "agreement": "The methods agree on the sign. In r²SCAN, PBEsol and RPBE it lowers the work of separation of the boundary. They span 0.26 eV, or 79% of the largest."}, "with_the_guest_left_where_that_cut_finds_it": {"form": "in place of Rh, 1.0 Å beneath the outermost plane of a face, though open to the vacuum", "r²SCAN": {"site_without_the_guest": {"neighbours": "9 Rh at a mean 2.67 Å"}, "guest_to_neighbours_A": {"Rh": [2.59, 2.63, 2.64, 2.7, 2.7, 2.7, 2.7, 2.7, 2.71]}, "largest_move_of_the_host_A": 0.03, "guest_Bader_charge_e": 1.81, "change_in_work_function_eV": -0.04, "segregation_energy_eV": -0.06}, "change_in_work_of_separation_eV_per_guest": {"r²SCAN": 0.09, "PBEsol": 0.07, "RPBE": 0.14}, "at_this_coverage": {"r²SCAN": {"J_m2": 0.02, "percent_of_the_clean_work": 0.4}}, "agreement": "The methods agree on the sign. In r²SCAN, PBEsol and RPBE it raises the work of this parting, which isn't the easiest. They span 0.07 eV, or 50% of the largest."}}, "structure": {"about": "The lowest form at the boundary, relaxed in r²SCAN, in Å, from the guest outwards. The boundary is normal to z.", "cell": [[7.601, 6.009, 0.0], [-7.601, 6.009, 0.0], [0.0, 0.0, 23.541]], "atoms": "Al 0.00 0.00 0.00; Rh 0.00 -0.56 2.36; Rh 0.00 2.22 1.25; Rh 1.91 -0.58 -1.61; Rh -1.90 -0.58 -1.61; Rh 0.00 1.23 -2.27; Rh 0.00 -2.40 -1.00; Rh -1.91 1.83 -0.43; Rh 1.91 1.83 -0.43; Rh -1.89 -1.78 0.89; Rh 1.89 -1.79 0.88; Rh 0.00 -1.18 -3.40; Rh 1.93 1.27 2.85; Rh -1.93 1.27 2.85; Rh 0.00 3.60 -0.99; Rh -3.80 0.02 0.08; Rh 3.80 0.02 0.08; Rh 0.00 -3.69 1.25; Rh -1.90 0.62 -4.03; Rh 1.90 0.62 -4.03; Rh 1.90 -2.98 -2.84; Rh -1.90 -2.98 -2.84; Rh -1.90 3.02 -2.84; Rh 1.90 3.02 -2.84; Rh -3.81 -0.64 2.43; Rh 3.81 -0.64 2.43; Rh 3.78 -2.38 -1.00; Rh -3.78 -2.38 -1.00; Rh -3.80 1.23 -2.26; Rh 3.80 1.23 -2.26; Rh -1.90 -4.19 -0.42; Rh 1.90 -4.19 -0.42; Rh 0.00 -2.93 3.58; Rh -3.80 2.34 1.27; Rh -1.89 -1.14 4.08; Rh 1.89 -1.14 4.08; Rh 3.81 2.34 1.27; Rh -1.88 4.22 0.88; Rh 1.89 4.22 0.88; Rh 0.00 3.06 3.59; Rh 0.00 0.65 4.69; Rh 0.00 2.44 -4.67; Rh -3.81 -1.19 -3.43; Rh 3.82 -1.19 -3.43; Rh 0.00 -4.79 -2.27; Rh 0.00 0.01 -5.81; Rh -1.90 -1.78 -5.23; Rh 1.91 -1.78 -5.23; Rh 0.00 -3.57 -4.66; Rh 0.00 5.38 2.43; Rh 0.00 4.82 -3.41; Rh -5.70 -0.58 -1.63; Rh 5.70 -0.58 -1.63; Rh 0.00 -6.00 0.07; Rh 3.80 -2.95 3.61; Rh -3.80 -2.95 3.61; Rh -3.81 0.65 4.70; Rh 3.81 0.65 4.70; Rh -1.90 2.46 5.32; Rh 1.90 2.46 5.32; Rh 0.00 -1.74 5.94; Rh -3.80 2.43 -4.66; Rh 3.80 2.43 -4.66; Rh 5.70 1.26 2.84; Rh -5.71 1.26 2.84; Rh -1.89 -3.54 5.32; Rh 1.89 -3.54 5.32; Rh -1.90 0.05 6.52; Rh 1.90 0.05 6.52; Rh -3.80 0.01 -5.82; Rh 3.80 0.01 -5.82; Rh -1.90 1.82 -6.44; Rh 1.90 1.82 -6.44; Rh -1.90 4.23 -5.23; Rh 1.91 4.23 -5.23; Rh -5.70 0.62 -4.04; Rh 5.70 0.62 -4.04; Rh 0.00 -5.36 4.70; Rh -5.70 -1.15 4.11; Rh 5.71 -1.15 4.11; Rh -3.79 -1.74 5.95; Rh 3.80 -1.74 5.95; Rh 0.00 4.27 5.95; Rh 0.00 1.84 7.10; Rh 0.01 -2.37 -7.07; Rh -1.90 -0.58 -7.66; Rh 1.90 -0.58 -7.66; Rh -1.90 -4.19 -6.44; Rh 1.90 -4.19 -6.44; Rh 0.01 3.64 -7.06; Rh 0.00 -4.17 7.10; Rh 0.01 1.23 -8.16; Rh -3.80 1.84 7.10; Rh 3.81 1.84 7.10; Rh -1.90 -2.36 7.72; Rh 1.90 -2.36 7.72; Rh 0.00 -6.00 -5.81; Rh 0.00 -0.55 8.35; Rh -3.79 -2.37 -7.07; Rh 3.81 -2.37 -7.07; Rh -5.70 0.05 6.53; Rh 5.70 0.05 6.53; Rh -1.90 3.65 7.72; Rh 1.91 3.65 7.72; Rh -3.80 1.23 -8.16; Rh 3.80 1.23 -8.16; Rh -3.80 -0.55 8.35; Rh 3.80 -0.55 8.35; Rh -1.90 1.24 8.93; Rh 1.90 1.24 8.93; Rh 0.01 -1.08 -9.34; Rh 0.00 -4.78 -8.16; Rh -5.70 -0.58 -7.66; Rh 5.71 -0.58 -7.66; Rh -1.90 -2.99 -8.94; Rh 1.91 -2.99 -8.94; Rh -1.90 3.02 -8.94; Rh 1.90 3.02 -8.94; Rh 0.00 -2.98 9.50; Rh 0.00 3.03 9.50; Rh 0.00 5.45 8.35; Rh -3.80 -1.08 -9.34; Rh 3.80 -1.08 -9.34; Rh -1.90 -1.17 10.13; Rh 1.90 -1.17 10.13; Rh 0.00 4.93 -9.34; Rh -3.80 -2.98 9.50; Rh 3.80 -2.98 9.50; Rh -5.70 1.24 8.93; Rh 5.70 1.24 8.93; Rh 0.01 1.92 -10.51; Rh 0.00 0.64 10.76; Rh -1.90 0.02 -10.92; Rh 1.91 0.02 -10.92; Rh 0.00 -4.09 -10.51; Rh -3.80 1.92 -10.51; Rh 3.81 1.92 -10.51; Rh -3.80 0.64 10.76; Rh 3.81 0.64 10.76; Rh -5.70 -1.17 10.13; Rh 5.70 -1.17 10.13; Rh -1.90 2.43 11.34; Rh 1.90 2.43 11.34; Rh 0.01 -1.77 -11.69; Rh 0.00 -5.37 10.76; Rh -1.90 -3.58 11.35; Rh 1.90 -3.58 11.35; Rh -5.70 0.02 -10.92; Rh 5.71 0.02 -10.92; Rh -3.80 -1.77 -11.69; Rh 3.80 -1.77 -11.69; Rh 0.00 4.24 -11.69"}, "run_times": ["relaxations with the learned potential PET-MAD, which propose the guest's sites, 3 runs (108 to 152 atoms): 85 to 326 s each on 16 vCPUs (AMD EPYC).", "r²SCAN relaxation, 11 runs (108 to 152 atoms): 100 to 518 s each on 8 vCPUs (AMD EPYC, Intel Xeon).", "r²SCAN single point, with a search for lower electronic states, in the DFT code, 5 runs (108 to 153 atoms): 33 to 214 s each on one H200.", "r²SCAN single point, with a search for lower electronic states, in the DFT code, 8 runs (108 to 152 atoms): 384 to 3,318 s each on 16 vCPUs (AMD EPYC).", "PBEsol stresses of the perfect crystal, for its lattice, in the DFT code (1 atoms): 6 s on 16 vCPUs (AMD EPYC).", "PBEsol single point, with a search for lower electronic states, in the DFT code, 2 runs (108 atoms): 144 to 187 s each on 8 vCPUs (AMD EPYC).", "RPBE stresses of the perfect crystal, for its lattice, in the DFT code (1 atoms): 5 s on 16 vCPUs (AMD EPYC).", "RPBE single point, with a search for lower electronic states, in the DFT code, 2 runs (108 atoms): 247 to 301 s each on 8 vCPUs (AMD EPYC).", "PBEsol single point, with a search for lower electronic states, in the DFT code, 4 runs (152 atoms): 27 to 39 s each on one H200.", "PBEsol single point, with a search for lower electronic states, in the DFT code (152 atoms): 404 s on 16 vCPUs (AMD EPYC).", "RPBE single point, with a search for lower electronic states, in the DFT code, 4 runs (152 atoms): 29 to 42 s each on one H200.", "RPBE single point, with a search for lower electronic states, in the DFT code (152 atoms): 365 s on 16 vCPUs (AMD EPYC).", "r²SCAN relaxation, 5 runs (152 to 153 atoms): 291 to 598 s each on 16 vCPUs (AMD EPYC).", "r²SCAN relaxation (152 atoms): 19 s on one H200."]}